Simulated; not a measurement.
{"formula": "Sr13Al6Ge8O", "space_group": "C2/m", "property": "Bader charges", "method": {"name": "r²SCAN, with Bader's analysis of the density", "program": "our DFT code", "known_error": "In our tests on over 100 crystals, our DFT code's and VASP's mean charges of an element differed by 0.01 e in the median, and by about 0.3 e at most, in perchlorates, where our DFT code's match a calculation with all the electrons."}, "notes": ["Sites are numbered by element in the order of the structure's list, and are given only where an element's atoms differ by 0.05 e or more.", "A Bader charge is not an oxidation state: in a salt it's usually smaller, and in an alloy it also counts how the atoms share the space.", "Our own script averages the atoms' charges, and gives any maximum of the density on a bond between two like atoms of a non-metal or metalloid to those atoms.", "Electrons between the atoms, as in an electride, count as an atom's unless the density has a maximum there."], "values": {"mean_charges_e": {"Sr": 1.35, "Al": 0.4, "Ge": -2.31, "O": -1.54}, "charges_of_unlike_sites_e": {"Sr1": 1.37, "Sr2": 1.35, "Sr3": 1.34, "Sr4": 1.33, "Sr5": 1.4, "Sr6": 1.35, "Sr7": 1.35, "Al1": 0.39, "Al2": 0.36, "Al3": 0.45}, "mean_basin_volumes_Å3": {"Sr": 21.6, "Al": 21.0, "Ge": 46.9, "O": 16.8}}, "structure": {"cell": {"a": 22.933, "b": 4.846, "c": 17.627, "beta": 125.3}, "sites": [["Sr", "2a", 0, 0, 0], ["Sr", "4i", 0.3059, 0, 0.3524], ["Sr", "4i", 0.3062, 0, 0.1088], ["Sr", "4i", 0.3157, 0, 0.6096], ["Sr", "4i", 0.3476, 0, 0.8845], ["Sr", "4i", 0.4974, 0, 0.1397], ["Sr", "4i", 0.4984, 0, 0.3793], ["Al", "4i", 0.0654, 0, 0.3081], ["Al", "4i", 0.0687, 0, 0.5519], ["Al", "4i", 0.0722, 0, 0.7952], ["Ge", "4i", 0.1308, 0, 0.2328], ["Ge", "4i", 0.1332, 0, 0.9671], ["Ge", "4i", 0.14, 0, 0.4841], ["Ge", "4i", 0.1459, 0, 0.7297], ["O", "2b", 0, 0.5, 0]], "relaxed_in": "r²SCAN", "starting_structure": "a guess, made by putting other elements into another crystal's structure, and relaxing or resizing it with learned potentials"}, "ground_state": {"method": "r²SCAN", "program": "our DFT code", "energy_above_hull_meV_per_atom": 0, "magnetic_order": "none"}, "run_times": {"this_property": ["Our DFT code, r²SCAN single point with Bader charges (28 atoms, 120 k-points): 55 s on 16 vCPUs (AMD EPYC)."]}}